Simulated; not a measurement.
{"film": "amorphous In–Zn oxide (In:Zn = 2:1)", "defect": "one H in an oxygen vacancy", "series": "Single H atoms in oxygen vacancies in amorphous In–Zn oxide (In:Zn = 2:1), from site to site", "method": "Plane-wave PAW DFT in our DFT code, at the one k-point (¼, ¼, ¼) and at the film's own fixed lattice. r²SCAN found the structures, with the middle of a smooth cutoff at 330 eV in the searches and then at 540 eV. HSE06, DD-PBE0 and HISS are single points at those structures, at 510 eV. DD-PBE0 has 1/ε∞ = 0.246 of exact exchange, by the film's calculated ε∞, and HISS is a double range-separated hybrid. An even number of electrons was relaxed without spin, and then tested for a lower magnetic state in r²SCAN, but in the hybrids only at saddles with a narrow gap. \"HSE06, relaxed\" is no single point, but has each structure converged again in HSE06. At each charge DFT relaxed starting structures about the site, and for a full shell that stayed there a learned potential proposed more. The lowest form at the site was taken, which needn't be the lowest in the cell. Where hops were searched, it then settled, step by step, into any lower minimum that it reaches with its electrons kept, either over less than 0.2 eV or, if that minimum is no hop away, by a way no higher than its lowest hop. Values are for the settled form unless they say otherwise. Only forms with the H on metal were searched, and a hydroxyl beside trapped electrons may lie lower. Further electrons count as the defect's if a metal within 4.2 Å of the H has a good share of them, so their trap may be a new bond beside it. Some starts at −1 moved metals or an O by 1 to 3 Å to make room for one, and how fast such a form arises is unknown. The learned potential followed up only the first round of those starts, and only where that gave a new or lower form. A hop moves an O or H by over 1.5 Å to another site, or changes what an H is bonded to. It keeps any trapped electrons at every minimum and saddle on its way, and in r²SCAN has a barrier back of at least 0.15 eV. Its barrier is r²SCAN's highest saddle over the start, with no zero-point energy or correction for images. Where it has several, those within 0.1 eV of that one were tested too, and some lower ones, as where its prefactor is large. Its rate adds the waiting time over any of them that lengthens the wait by a quarter or more in some method. An untested one may still be the slowest. A rate is along that one way, and counts no time in any minimum but the start. A hop's end may fall further. A single hop may be undone, so these aren't the activation energies of diffusion. Climbing-image nudged elastic bands (NEBs) ran towards the likeliest neighbouring minima. A saddle was sought at each hump, and any that converged was relaxed down both sides, until saddles, or NEBs with no hump, joined the two ends, or a few rounds had run. The lowest hops found are given, with each sort of end in turn. Rates are from harmonic transition-state theory with quantum modes and no thermal expansion, times Skodje and Truhlar's tunnelling factor for a parabolic barrier. A prefactor is one saddle's rate divided by exp(−barrier/kT), so it includes the zero-point energy, which the barrier leaves out. Every method's rate has r²SCAN's prefactor, in which any other mode within 15 cm⁻¹ of zero counts as 15. The modes are the whole cell's, at the lower cutoff. Structures and charges are r²SCAN's. In, Ga and Zn count as bonded to O within 2.65, 2.35 and 2.5 Å, and to H within 2.45, 2.2 and 2.25. A bond to O is broken or made if it passes that by 0.15 Å on both sides. Coordinates are in Å from the O, the vacant site, the H or the middle of two H.", "film's_making": "The film is modelled by 8 cubic, periodic and stoichiometric cells of 168 atoms, with no surface and no hydrogen of their own. A learned potential cooled each from a melt, at 30 K/ps from 1,900 to 700 K, at no pressure. Most compositions were cooled more slowly, but those like this one then tend to crystallise. r²SCAN relaxed the cells to zero pressure, though a cube keeps a shear stress of about 1 GPa, and aged them: it put a vacancy (neutral, and +2) or a proton at each O, or a hydride beside each metal atom, relaxed, undid that and relaxed again, and kept any form that was over 0.04 eV lower with no O–O or metal–metal bond. A wider search can still find lower ones. A sputtered or ALD film isn't made so, and its structure may differ.", "known_errors": "At 34 sites r²SCAN's search was repeated with twice the effort and another seed. Of their 50 lowest barriers, 37 stayed within 0.05 eV. The rest moved by a median of 24%, and three several-fold, mostly as the defect began in another form. At the full cutoff and with opposite finite differences, 12 hops' r²SCAN prefactors moved by 0.08 of a decade (root mean square; 20%), but the harmonic approximation itself wasn't tested. Converged again in cells eight times as large, in r²SCAN at the lower cutoff, 61 barriers moved by 0.10 eV (root mean square; 12% of their mean), and most where the defect rearranges the film widely. Nine more had saddles whose filled level lay over r²SCAN's conduction edge or within 0.3 eV of it, and at least four of those ionised. Even with their electrons kept at the defect, the nine fell by 25% on average (17% in HSE06 at those structures), and two by over 75%. At the same structures, 31 r²SCAN barriers differed in VASP by 0.05 eV (root mean square; 6%). Against the RPA at the same structures, 36 barriers of defects with H were on average 12% lower in r²SCAN, and 7 to 8% in HSE06 and DD-PBE0, while HISS's scattered by 12%. For 24 of bare vacancies, the root mean square difference was 5% in HSE06 and DD-PBE0, 10% in r²SCAN and 14% in HISS.", "lab_check": "We found no measured barrier or rate that is known to be this defect's, so these values are unchecked. Models of films' anneals and transistors' drift that were built on like calculations have missed their tests against measurements.", "cell": {"atoms": "In48 Zn24 O96", "side_Å": 12.98, "film's_density_g/cm³": 6.48}, "site": "cell 5, site 150 (In3), an O that was chosen at random, apart from its cell's others", "charges": [{"charge": "+1", "start": {"vacant_O_site_in_the_perfect_film": {"its_metals_(and_how_many_O_each_has)": "In at 2.03 Å (5 O), In at 2.15 Å (6 O), In at 2.18 Å (6 O)", "Bader_charge_e": -1.28, "electron's_potential_energy_over_the_mean_at_O_eV": 0.19}, "hydrogen_is": "H on metal", "hydrogen": [{"nearest_O_Å": 2.585, "its_metals": "In at 1.81 Å (4 O), In at 2.15 Å (5 O)", "Bader_charge_e": -0.44}]}, "search": "36 relaxations at neighbouring places, 26 NEBs and 29 saddles", "hops": [{"hop": "from H on metal to a hydroxyl", "saddles_on_the_way": 1, "H_moves_Å": [1.79], "film's_change": {"furthest_move": "O by 0.25 Å"}, "saddle": {"its_unstable_mode_moves_most": "H", "hydrogen": [{"nearest_O_Å": 1.5, "its_metals": "In at 1.90 Å (4 O), In at 2.39 Å (5 O), In at 2.43 Å (5 O)", "Bader_charge_e": -0.09}], "atoms_within_3.5_Å_of_the_moving_H_xyz": "H 0.00 0.00 0.00; O -0.98 -0.25 1.11; In 1.62 0.94 -0.29; In 0.57 -1.37 -1.87; In -2.37 0.49 -0.23; O 0.72 2.06 1.39; O 0.92 -2.49 -0.10; O -1.82 -1.53 -1.25; In -1.30 -2.44 0.79; In -0.26 0.77 2.92; O 3.02 -0.52 0.48; O 2.35 -0.23 -2.20; In 1.93 -2.00 1.68; O -1.96 1.19 -2.34; O -2.17 2.61 0.18", "imaginary_wavenumber_cm⁻¹": 1095}, "end": {"hydrogen_is": "a hydroxyl", "hydrogen": [{"nearest_O_Å": 0.982, "next_O_Å": 2.39, "between_those_O_Å": 2.85, "nearest_O's_metals": "In at 2.13 Å (5 O), In at 2.26 Å (6 O), In at 2.34 Å (6 O)", "Bader_charge_e": 0.5}], "trapped_electrons": {"of_the_highest_filled_level": "In with 4 O has 19% (and gains 0.75 e), In with 4 O has 7% (and gains 0.26 e)", "closest_of_those_metals": "In–In at 2.87 Å, against 3.09 in the perfect film"}}, "end_over_the_start_eV": {"r²SCAN": -0.15, "HSE06": -0.21, "DD-PBE0": -0.19, "HISS": -0.03}, "barrier_eV": {"r²SCAN": 0.69, "HSE06": 0.74, "DD-PBE0": 0.74, "HISS": 0.93}, "barrier's_range_across_methods": {"eV": 0.25, "percent_of_their_mean": 32}, "zero-point_change_eV": -0.05, "rates": {"100 °C": {"prefactor_THz": 46.0, "log10_of_the_rate_per_second": {"r²SCAN": 4.4, "HSE06": 3.7, "DD-PBE0": 3.6, "HISS": 1.0}, "range_in_decades": 3.4, "H's_rate_over_D's": 2.7}, "250 °C": {"prefactor_THz": 22.0, "log10_of_the_rate_per_second": {"r²SCAN": 6.7, "HSE06": 6.3, "DD-PBE0": 6.2, "HISS": 4.3}, "range_in_decades": 2.4, "H's_rate_over_D's": 1.9}, "400 °C": {"prefactor_THz": 16.0, "log10_of_the_rate_per_second": {"r²SCAN": 8.1, "HSE06": 7.7, "DD-PBE0": 7.7, "HISS": 6.2}, "range_in_decades": 1.9, "H's_rate_over_D's": 1.7}}, "notes": ["At the end, relaxing in HSE06 led to another structure, with a move of 0.9 Å, so that has no value."]}, {"hop": "from H on metal to a hydroxyl", "saddles_on_the_way": 1, "H_moves_Å": [1.08], "film's_change": {"furthest_move": "O by 0.80 Å", "move_over_0.5_Å": "2 O", "bonds_broken": "3 In–O"}, "saddle": {"its_unstable_mode_moves_most": "H", "hydrogen": [{"nearest_O_Å": 1.423, "next_O_Å": 2.88, "between_those_O_Å": 2.83, "nearest_O's_metals": "In at 2.22 Å (5 O), In at 2.24 Å (5 O), In at 2.29 Å (5 O), Zn at 2.49 Å (5 O)", "its_metals": "In at 2.02 Å (4 O)", "Bader_charge_e": -0.03}], "atoms_within_3.5_Å_of_the_moving_H_xyz": "H 0.00 0.00 0.00; O -1.23 0.31 -0.64; In 1.70 0.07 1.09; In 0.81 -2.28 -0.49; In -2.13 -0.38 1.29; In -0.22 0.38 -2.69; In -1.26 2.50 -0.29; O -0.20 -1.76 -2.27; O -1.57 -2.41 0.18; O 2.61 -1.19 -0.82; O -0.92 -1.15 2.71; O 0.90 1.16 2.81; O -2.04 1.77 1.66; Zn -2.17 -1.79 -1.60; O -0.62 2.41 -2.28; O 3.09 1.54 0.59", "imaginary_wavenumber_cm⁻¹": 1174}, "end": {"hydrogen_is": "a hydroxyl", "hydrogen": [{"nearest_O_Å": 0.989, "next_O_Å": 2.54, "between_those_O_Å": 2.77, "nearest_O's_metals": "In at 2.29 Å (5 O), In at 2.39 Å (5 O), In at 2.40 Å (5 O), Zn at 2.42 Å (5 O)", "Bader_charge_e": 0.5}], "trapped_electrons": {"of_the_highest_filled_level": "In with 3 O has 18% (and gains 0.72 e), In with 4 O has 8% (and gains 0.34 e)", "closest_of_those_metals": "In–In at 2.83 Å, against 3.09 in the perfect film"}}, "end_over_the_start_eV": {"r²SCAN": 0.32, "HSE06": 0.22, "DD-PBE0": 0.23, "HISS": 0.32}, "barrier_eV": {"r²SCAN": 0.9, "HSE06": 0.89, "DD-PBE0": 0.9, "HISS": 1.05}, "barrier's_range_across_methods": {"eV": 0.15, "percent_of_their_mean": 16}, "zero-point_change_eV": -0.05, "rates": {"100 °C": {"prefactor_THz": 160.0, "log10_of_the_rate_per_second": {"r²SCAN": 2.1, "HSE06": 2.1, "DD-PBE0": 2.0, "HISS": 0.1}, "range_in_decades": 2.0, "H's_rate_over_D's": 3.3}, "250 °C": {"prefactor_THz": 68.0, "log10_of_the_rate_per_second": {"r²SCAN": 5.2, "HSE06": 5.2, "DD-PBE0": 5.1, "HISS": 3.8}, "range_in_decades": 1.5, "H's_rate_over_D's": 2.1}, "400 °C": {"prefactor_THz": 49.0, "log10_of_the_rate_per_second": {"r²SCAN": 7.0, "HSE06": 7.0, "DD-PBE0": 6.9, "HISS": 5.9}, "range_in_decades": 1.1, "H's_rate_over_D's": 1.8}}}, {"hop": "H moves among the metals", "saddles_on_the_way": 2, "H_moves_Å": [4.0], "film's_change": {"furthest_move": "O by 2.43 Å", "move_over_0.5_Å": "2 O, 2 Zn and 1 In", "bonds_broken": "3 In–O and 2 Zn–O", "bonds_made": "2 In–O"}, "saddle": {"its_unstable_mode_moves_most": "H", "hydrogen": [{"nearest_O_Å": 2.03, "its_metals": "Zn at 1.60 Å (3 O), In at 1.83 Å (4 O)", "Bader_charge_e": -0.36}], "atoms_within_3.5_Å_of_the_moving_H_xyz": "H 0.00 0.00 0.00; Zn 1.01 -1.18 0.38; In -1.41 -0.35 -1.11; O 0.77 1.23 1.42; O -0.26 -2.33 -0.79; O -0.36 1.05 -2.26; O -2.53 0.68 0.37; In -1.23 1.74 1.80; Zn 1.11 2.68 0.09; In 1.61 0.52 -2.54; O 2.93 -0.92 -0.07; O 2.46 1.78 -0.98; O -0.80 3.16 -0.11; O 1.32 -2.30 1.95; O -1.74 -2.03 2.07", "imaginary_wavenumber_cm⁻¹": 121}, "end": {"hydrogen_is": "H on metal", "hydrogen": [{"nearest_O_Å": 2.275, "its_metals": "Zn at 1.63 Å (4 O), In at 1.98 Å (5 O), In at 2.06 Å (4 O)", "Bader_charge_e": -0.43}]}, "end_over_the_start_eV": {"r²SCAN": 1.56, "HSE06": 1.66, "DD-PBE0": 1.66, "HISS": 1.72}, "barrier_eV": {"r²SCAN": 1.9, "HSE06": 1.94, "DD-PBE0": 1.94, "HISS": 1.96}, "barrier's_range_across_methods": {"eV": 0.06, "percent_of_their_mean": 3}, "zero-point_change_eV": 0.03, "other_saddles_that_slow_it": [{"over_r²SCAN's_highest_eV": {"r²SCAN": -0.07, "HSE06": -0.1, "DD-PBE0": -0.1, "HISS": -0.07}, "imaginary_wavenumber_cm⁻¹": 245, "zero-point_change_eV": 0.01, "prefactor_THz": {"100 °C": 35.0, "250 °C": 45.0, "400 °C": 50.0}}], "rates": {"100 °C": {"prefactor_THz": 39.0, "log10_of_the_rate_per_second": {"r²SCAN": -12.1, "HSE06": -12.6, "DD-PBE0": -12.7, "HISS": -12.9}, "range_in_decades": 0.9, "H's_rate_over_D's": 0.9}, "250 °C": {"prefactor_THz": 59.0, "log10_of_the_rate_per_second": {"r²SCAN": -4.6, "HSE06": -4.9, "DD-PBE0": -5.0, "HISS": -5.2}, "range_in_decades": 0.6, "H's_rate_over_D's": 1.0}, "400 °C": {"prefactor_THz": 71.0, "log10_of_the_rate_per_second": {"r²SCAN": -0.5, "HSE06": -0.7, "DD-PBE0": -0.8, "HISS": -1.0}, "range_in_decades": 0.5, "H's_rate_over_D's": 1.1}}, "notes": ["Its rates, and H's over D's (in r²SCAN), count the other saddle given too, while the barrier and the prefactor beside them are those of r²SCAN's highest alone. A height over it is from single points at both saddles, as the search left them, with spin tested only at a narrow gap."]}], "notes": ["At the start, relaxing in HSE06 led to another structure, with a move of 0.8 Å, so that has no value."]}], "note_on_the_runs": "A run of rough relaxations has up to four, with the time of all and the steps of the longest.", "run_times": ["rough r²SCAN relaxations of a search, in our DFT code, 3 runs (168 atoms): 428 to 545 s each on 4 vCPUs (AMD EPYC).", "rough r²SCAN relaxations of a search, in our DFT code, 6 runs (168 atoms): 253 to 388 s each on 8 vCPUs (AMD EPYC).", "rough r²SCAN bands, with their saddles and descents, in our DFT code, 26 runs (168 atoms): 65 to 1,891 s each on 8 vCPUs (AMD EPYC).", "r²SCAN saddle search and single point, in our DFT code, 3 runs (168 atoms): 240 to 269 s each on 8 vCPUs (AMD EPYC).", "single points in HSE06, DD-PBE0, HISS, with the search for lower states, in our DFT code, 6 runs (168 atoms): 37 to 51 s each on one H200.", "HSE06 saddle search and single point, in our DFT code, 2 runs (168 atoms): 29 to 31 s each on one H200.", "r²SCAN relaxation and single point, in our DFT code, 3 runs (168 atoms): 241 to 258 s each on 8 vCPUs (AMD EPYC, Intel Xeon).", "HSE06 relaxation and single point, in our DFT code, 3 runs (168 atoms): 22 to 25 s each on one H200.", "the whole cell's rough r²SCAN force constants, by finite differences, in our DFT code, 3 runs (168 atoms): 174 to 201 s each on one H200.", "HSE06 saddle search and single point, in our DFT code (168 atoms): 32 s on one H100.", "the whole cell's rough r²SCAN force constants, by finite differences, in our DFT code, 2 runs (168 atoms): 194 to 214 s each on one H100.", "single points in r²SCAN, HSE06, DD-PBE0, HISS, with the search for lower states, in our DFT code, 2 runs (168 atoms): 53 to 66 s each on one H100."]}